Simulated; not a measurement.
{"title": "Electromigration barriers: the Al interstitial in OsAl", "crystal": {"formula": "OsAl", "structure": "CsCl type", "space group": "Pm-3m (221)", "r²SCAN conventional cell's edges in Å, and its angles": [2.998, 2.998, 2.998, 90.0, 90.0, 90.0]}, "method": "Plane-wave PAW DFT in our DFT code, in a periodic cell of 108 sites, at the perfect crystal's lattice at 0 K, with no spin–orbit coupling or zero-point energy. The learned potential PET-MAD proposed the starting structures, and gives none of the values. Structures and vibrations are r²SCAN's, without spin, with 0.25 eV of Gaussian smearing and k-points about 0.25 Å⁻¹ apart. Energies are single points on an interpolated mesh that is three times as fine, extrapolated from 0.15 eV of smearing to none, each with a search for lower electronic and magnetic states at 0.35 Å⁻¹. PBEsol and RPBE take those structures, scaled to their own volumes of the crystal. The smooth cutoff's middle is 540 eV in r²SCAN and 360 eV in the others. Each energy is corrected to zero pressure, by r²SCAN's stress and bulk modulus.", "lab_check": "This method missed its lab check. The main method differed from the measured values of 12 energies of vacancies' formation and migration by 12% on average; 5 elements' activation energies of self-diffusion by 3% on average; 5 elements' diffusion coefficients at high temperatures by a factor of 6.9 on average (all too low); 7 tracers' activation energies in compounds by 27% on average (5 too high); and 4 tracers' diffusion coefficients in compounds by a factor of 110 on average (all too low). Those are in Al, Co, Cu, Mo, MoSi2, Ni2Si, Ni3Al, NiAl, TiAl and W, and we found no firm value for Ru, Rh or Ir. Only the compounds' tracers were outside our limits. Compounds were taken as exactly stoichiometric, though a slight excess of one element can move their energies by more than these misses.", "our_tests": "In r²SCAN, in five or six crystals of high symmetry, cells of over twice the size moved 24 single defects' formation energies by 2% on average (0.13 eV at most), and 10 vacancies' barriers by 2% (0.08 eV). One of those cells' 9 searches for an interstitial missed its lowest form, by 0.2 eV. Denser k-points moved such energies by under 1% on average, and prefactors by up to threefold. A second search, on another potential, repeated 20 of 20 defects' barriers, and VASP's single points differed on 13 by under 1% on average (0.04 eV at most). A search can still miss a lower form or route. ", "about": "As this defect travels it carries 1 Al atom with it. A migration barrier is the highest saddle of the lowest route found on which the defect advances without end, over the lowest form that has the same atoms, which needn't lie on that route. How much it carries depends on its number too, so the activation energy adds its formation energy, with atoms taken from or given to the bulk. That is an effective energy at 300 °C, with the chemical potentials that the bulk's single defects set at the exact composition. Rates are from classical harmonic transition-state theory, with the forms in equilibrium with each other, and are poor for barriers under about 0.15 eV. All methods use r²SCAN's vibrations of all the free atoms, in which any mode under 1.0 THz counts as that, but for a saddle's unstable one. Diffusion is that of a walk on the listed hops. A hop with no prefactor of its own takes that of r²SCAN's limiting one, and a form with no vibrations of its own takes the entropy of r²SCAN's lowest. The walk's count of parallel paths can be threefold off. The temperatures stand for a working chip, an accelerated test and the hottest step in making its wiring, at zero pressure. The current's force isn't calculated here. Lengths are in Å, volumes in Å³, charges in e and moments in μB. Bader charges are rough, and are left out where the program found their basins unstable.", "search": {"about": "The potential tried the extra atom's hops, alone and in exchange with a neighbour. The defect could have at most two further misplaced atoms or empty sites, within about 5 Å. It sought no saddle over 7 eV. r²SCAN screened the likely hops by single points, and refined the lowest routes by climbing-image elastic bands.", "on the potential": {"forms": 3, "elastic bands": 253}, "in r²SCAN": {"single points": 12, "relaxations": 2, "elastic bands": 3}}, "effective formation energy of its lowest form, eV": {"r²SCAN": 5.88, "PBEsol": 5.88, "RPBE": 5.52, "spread": "0.37 eV, or 6% of their mean size"}, "supercell": [[8.993, 8.993, 0.0], [8.993, 0.0, 8.993], [8.993, -8.993, 0.0]], "perfect crystal, in r²SCAN": {"Al": {"mean Bader charge": 2.29, "mean Bader volume": 4.0}, "Os": {"mean Bader charge": -2.29, "mean Bader volume": 22.9}}, "forms, with energies over each method's lowest": [{"form": 1, "energy, eV": {"r²SCAN": 0.0, "PBEsol": 0.0, "RPBE": 0.0}, "in r²SCAN": {"parts": [{"part": "Al interstitial", "neighbours": {"Al": "1 at 2.13, 2 at 2.49", "Os": "2 at 2.24, 4 at 2.68"}}], "dumbbell": "Al and Al share Al's site, 2.13 Å apart along about ⟨110⟩.", "other atoms far off any site, with that distance": [["Al", 1.06]], "structure": {"elements, in order": "Al55Os54", "positions": [[2.9604, -2.9602, 0.0], [3.1317, 0.0051, -0.0001], [3.0395, -0.0677, 3.0316], [3.0209, 3.0209, 0.0002], [6.0326, -6.0325, 0.0], [6.0061, -2.9868, -0.0002], [6.0125, -2.9804, 2.9649], [5.995, 0.0125, -0.0001], [5.9926, 0.0034, 2.9898], [5.9537, 0.068, 5.9615], [5.9985, 2.9946, 0.0], [5.9915, 3.0019, 3.0221], [5.9718, 5.9718, -0.0001], [8.9979, -5.8611, 0.0], [8.9252, -5.9534, 3.0315], [9.0055, -2.9979, -0.0001], [8.9964, -3.0002, 2.9899], [9.0607, -3.0391, 5.9615], [8.993, 0.0001, 0.0], [8.9928, -0.0002, 2.9873], [8.9928, 0.0, 5.9483], [8.9809, 2.998, 0.0001], [8.9895, 3.0006, 2.9901], [8.9252, 3.0394, 5.9613], [8.9886, 5.8615, 0.0], [9.0604, 5.9539, 3.0315], [12.124, -5.8619, 3.1185], [11.9731, -6.0128, 6.0276], [11.9874, -2.9945, -0.0001], [11.9947, -3.0015, 3.0222], [11.9514, -2.9583, 6.0424], [11.9909, -0.012, 0.0], [11.9935, -0.0034, 2.9901], [12.0324, -0.0677, 5.9613], [11.9793, 2.9864, 0.0001], [11.9734, 2.9804, 2.9653], [12.1242, 3.1312, 5.8742], [11.9515, 6.0348, 2.9506], [11.9947, 5.9915, 5.9709], [15.0276, -6.0345, 6.0424], [14.8548, -3.1311, 3.1182], [15.0054, -2.9805, 6.0281], [14.8544, -0.0045, 0.0001], [14.9468, 0.0675, 3.0315], [14.9857, 0.0035, 6.0032], [15.0276, 2.9586, 2.9505], [14.9844, 3.0018, 5.9709], [14.8548, 5.8617, 5.8748], [17.9893, -3.0002, 6.0031], [17.9855, -0.0003, 3.0446], [17.9856, -0.0002, 6.0056], [17.9825, 3.0006, 6.0028], [20.9865, -0.0033, 6.0027], [0.7514, 0.7516, -0.0001], [-0.7513, -0.7512, -0.0005], [10.6748, -7.3112, 1.8157], [4.504, -1.5036, 1.4912], [4.4889, 1.5282, 1.5273], [13.4947, -7.4871, 4.516], [13.4895, -4.4965, 1.4859], [7.4893, -4.4889, 1.4912], [7.4997, -1.4933, 1.4984], [7.4877, -1.5051, 4.4861], [7.4852, 1.5079, 1.4996], [7.4982, 1.4948, 4.4802], [16.5843, -7.5912, 7.543], [7.4652, 4.5043, 1.527], [16.4801, -4.5013, 4.5163], [16.3039, -1.6819, 1.8149], [10.5211, -4.5041, 1.5272], [10.4987, -4.4912, 4.5161], [10.5009, -1.5078, 1.4996], [10.4877, -1.4947, 4.4803], [10.3947, -1.4015, 7.543], [10.4861, 1.4932, 1.4992], [10.4979, 1.505, 4.4863], [10.675, 1.682, 7.1772], [10.4967, 4.4892, 1.4915], [10.4987, 4.5019, 4.4768], [19.514, -4.5043, 7.4657], [10.3949, 7.5917, 1.4499], [19.4806, -1.4948, 4.5127], [13.4895, -4.4965, 4.6228], [13.4892, -4.4968, 7.5204], [13.4971, -1.5277, 1.5269], [13.4846, -1.5058, 4.5163], [13.497, -1.5035, 7.5016], [13.482, 1.5037, 1.4915], [13.4948, 1.5058, 4.4768], [13.4817, 1.5281, 7.4657], [13.4893, 4.4964, 1.4726], [13.4896, 4.4967, 4.3701], [13.4893, 4.4964, 7.5071], [13.4847, 7.4872, 4.4768], [22.4902, -1.5278, 7.4659], [16.4824, -4.489, 7.5016], [16.4805, -1.5053, 4.5069], [16.4927, -1.4932, 7.4945], [16.5843, 1.4021, 1.45], [16.491, 1.4948, 4.5126], [16.4783, 1.508, 7.4933], [16.4801, 4.4917, 4.4767], [16.4581, 4.5043, 7.4659], [16.3039, 7.3111, 7.1777], [19.4939, -1.5077, 7.4933], [19.4907, 1.5049, 4.5066], [19.479, 1.4931, 7.494], [19.4897, 4.489, 7.5016], [22.4749, 1.5038, 7.5016]]}}}], "hops, with energies likewise": [{"hop": 1, "from form": 1, "to form": 1, "moves": ["Al goes 1.5 Å along about ⟨100⟩"], "saddle, eV": {"r²SCAN": 0.33, "PBEsol": 0.35, "RPBE": 0.3}, "r²SCAN Vineyard prefactor from form 1, THz": 0.7}, {"hop": 2, "from form": 1, "to form": 1, "moves": ["Al goes 1.06 Å along about ⟨011⟩", "Al goes 1.06 Å along about ⟨011⟩"], "saddle, eV": {"r²SCAN": 0.45, "PBEsol": 0.43, "RPBE": 0.42}}], "directions": {"in any direction": {"the hops in one period of r²SCAN's route, each in some orientation and sense": [1, 1], "limiting hop": {"r²SCAN": 1, "PBEsol": 1, "RPBE": 1}, "migration barrier, eV": {"r²SCAN": 0.33, "PBEsol": 0.35, "RPBE": 0.3, "spread": "0.05 eV, or 16% of their mean size"}, "activation energy, with its formation, eV": {"r²SCAN": 6.22, "PBEsol": 6.23, "RPBE": 5.81, "spread": "0.42 eV, or 7% of their mean size"}, "r²SCAN migration volume": 1.5, "rates": {"r²SCAN unstable mode, i THz": 2.4, "r²SCAN Vineyard prefactor from form 1, in the fixed cell, THz": 0.7, "prefactor with thermal expansion, as used, THz": 1.4, "log10 of the passages over one such saddle each way, per second, over the number of defects in the lowest form": {"100 °C": {"r²SCAN": 7.6, "PBEsol": 7.4, "RPBE": 8.1, "spread": 0.7}, "300 °C": {"r²SCAN": 9.2, "PBEsol": 9.1, "RPBE": 9.5, "spread": 0.4}, "400 °C": {"r²SCAN": 9.6, "PBEsol": 9.5, "RPBE": 9.9, "spread": 0.4}}}, "log10 of the defect's own diffusion coefficient at 300 °C, in cm²/s": {"r²SCAN": -6.0, "PBEsol": -6.2, "RPBE": -5.7}, "limiting saddle, in r²SCAN": {"moving atoms": [{"element": "Al", "off the straight line": 0.04, "neighbours": {"Os": "2 at 2.24, 2 at 2.54", "Al": "2 at 2.26, 2 at 2.72"}, "Bader charge": 1.89, "Bader volume": 5.1}], "structure": {"elements, in order": "Al55Os54", "positions": [[2.9958, -2.9919, 0.0], [3.5108, -0.3161, 0.0], [3.0713, -0.0674, 3.0412], [2.9814, 3.0002, -0.0001], [6.0172, -6.0231, 0.0], [6.034, -3.0244, 0.0], [6.0701, -3.047, 3.011], [6.0604, -0.0055, 0.0], [6.0043, 0.0158, 2.9976], [5.9864, 0.0158, 5.9954], [5.9735, 2.9698, 0.0], [5.9746, 2.9867, 2.9789], [5.9567, 5.9686, 0.0], [9.0093, -5.9927, 0.0], [8.8353, -5.868, 3.1066], [9.0202, -3.0116, 0.0], [8.9993, -3.0057, 3.0051], [9.032, -2.987, 6.0105], [8.9977, 0.0005, 0.0], [8.9806, -0.0167, 2.9898], [8.9194, -0.0674, 5.9518], [9.0053, 2.9883, 0.0], [8.992, 3.0036, 2.9701], [8.8353, 3.125, 5.8864], [8.9949, 6.0011, 0.0], [9.0321, 6.006, 2.9825], [12.1484, -5.868, 3.1066], [11.9917, -5.9893, 6.0229], [11.9635, -3.0116, 0.0], [11.9844, -3.0057, 3.0051], [11.9517, -2.987, 6.0105], [11.986, 0.0005, 0.0], [12.0032, -0.0167, 2.9898], [12.0643, -0.0674, 5.9518], [11.9784, 2.9883, 0.0], [11.9917, 3.0036, 2.9701], [12.1484, 3.125, 5.8864], [11.9517, 6.006, 2.9825], [11.9844, 5.9873, 5.9879], [15.0091, -6.0062, 6.0141], [14.9136, -3.047, 3.011], [15.0631, -3.047, 5.982], [14.9233, -0.0055, 0.0], [14.9794, 0.0158, 2.9976], [14.9973, 0.0158, 5.9954], [15.0091, 2.9867, 2.9789], [14.9676, 2.9867, 6.0141], [14.9135, 5.946, 5.982], [17.9923, -3.0057, 5.9879], [17.9125, -0.0674, 3.0412], [17.9736, -0.0167, 6.0031], [17.985, 3.0036, 6.0229], [20.9961, -0.0167, 6.0032], [1.4988, 0.7141, 0.0], [-0.5131, -0.3162, 0.0], [10.4919, -7.2775, 2.007], [4.6074, -1.6094, 1.5953], [4.4394, 1.487, 1.5052], [13.5055, -7.4991, 4.5285], [13.4785, -4.4969, 1.4765], [7.5052, -4.4969, 1.4765], [7.5115, -1.5144, 1.5015], [7.4776, -1.5207, 4.4938], [7.4915, 1.502, 1.4925], [7.4782, 1.4939, 4.4645], [16.5443, -7.506, 7.4878], [7.4847, 4.4918, 1.4862], [16.4622, -4.4745, 4.4317], [16.3763, -1.6094, 1.5953], [10.4919, -4.5393, 1.5293], [10.4919, -4.4846, 4.5308], [10.4919, -1.5102, 1.4972], [10.4919, -1.4978, 4.4859], [10.4919, -1.3627, 7.5323], [10.4919, 1.4884, 1.5133], [10.4919, 1.4946, 4.4632], [10.4919, 1.7154, 6.9859], [10.4919, 4.5103, 1.4783], [10.4919, 4.5084, 4.4622], [19.4848, -4.5392, 7.4637], [10.4919, 7.6303, 1.4607], [19.4849, -1.4978, 4.5071], [13.5145, -4.4745, 4.5613], [13.499, -4.5012, 7.5068], [13.4722, -1.5144, 1.5014], [13.5061, -1.5207, 4.4938], [13.6004, -1.6094, 7.3977], [13.4922, 1.502, 1.4925], [13.5055, 1.4939, 4.4645], [13.4324, 1.487, 7.4878], [13.499, 4.4918, 1.4862], [13.5145, 4.5185, 4.4317], [13.4785, 4.4961, 7.5165], [13.5061, 7.4723, 4.4992], [22.4652, -1.5144, 7.4916], [16.4982, -4.4969, 7.5165], [16.4706, -1.5207, 4.4991], [16.5045, -1.5144, 7.4916], [16.5443, 1.487, 1.5051], [16.4712, 1.4939, 4.5285], [16.4845, 1.5019, 7.5005], [16.4622, 4.5185, 4.5613], [16.4777, 4.4918, 7.5068], [16.3763, 7.3836, 7.3977], [19.4848, -1.5102, 7.4958], [19.4849, 1.4947, 4.5298], [19.4848, 1.4884, 7.4797], [19.4848, 4.5104, 7.5147], [22.4852, 1.5019, 7.5005]]}}}}, "for reference, copper's vacancy, calculated alike": {"migration barrier, eV": {"r²SCAN": 0.81, "PBEsol": 0.82, "RPBE": 0.69}, "activation energy, with its formation, eV": {"r²SCAN": 1.96, "PBEsol": 2.07, "RPBE": 1.68}}, "doubts": ["Some of these results are doubtful; see the notes after them."], "notes_on_the_results": {"doubts": ["In crystals of this type an interstitial's barrier can depend strongly on the cell's size and shape.", "Among the single defects, which set the chemical potentials: The search found other magnetic states, lower by up to 0.22 eV in r²SCAN and 0.08 eV in RPBE. Their energies are used, but their structures weren't relaxed again. r²SCAN tends to overstate metals' magnetism."]}, "run_times": ["r²SCAN relaxation of the crystal, and its stresses in each functional, in our DFT code (2 atoms): 35 s on 16 vCPUs (AMD EPYC).", "r²SCAN relaxation in our DFT code, 3 runs (108 to 109 atoms): 8 to 9 s each on one H200.", "r²SCAN single point, with a search for lower electronic states, in our DFT code, 4 runs (108 to 109 atoms): 21 to 30 s each on one H200.", "PBEsol single point, with a search for lower electronic states, in our DFT code, 4 runs (108 to 109 atoms): 11 to 16 s each on one H200.", "RPBE single point, with a search for lower electronic states, in our DFT code, 4 runs (108 to 109 atoms): 12 to 13 s each on one H200.", "r²SCAN vibrations in our DFT code, 3 runs (108 to 109 atoms): 9 to 111 s each on one H200.", "search for forms and paths on a learned potential (109 atoms): 2,842 s on 16 vCPUs (AMD EPYC).", "r²SCAN single points on proposed structures in our DFT code, 2 runs (109 atoms): 13 to 14 s each on one H200.", "r²SCAN climbing-image elastic band in our DFT code, 3 runs (109 atoms): 22 to 28 s each on one H200.", "r²SCAN vibrations, for some of the atoms, in our DFT code, 3 runs (109 atoms): 1,636 to 2,102 s each on 16 vCPUs (AMD EPYC)."]}